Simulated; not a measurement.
{"property": "nucleation of a metal on a surface: a small cluster, flat against heaped", "metal": "Cu", "atoms": 3, "substrate": "bare ZrN(100)", "series": ["Cu clusters on bare ZrN(100), by the number of atoms", "Clusters of 3 atoms on bare ZrN(100), by the metal", "Clusters of 3 Cu atoms, by the substrate"], "slab": "The slab was cut from the bulk crystal, with 4 atomic layers. The lowest 2 are held at the bulk's places. Its cell has 104 atoms. ", "method": "Plane-wave PAW DFT, with a dipole correction, a 3×3 k-mesh and 0.15 eV of Gaussian smearing, from which the energies are extrapolated to none. r²SCAN+rVV10 (cutoff 510 eV) chose the structures. RPBE (510 eV) and PBEsol (510 eV) relaxed those again wherever they give a value, with no wider search. All are on r²SCAN+rVV10's lattice. In the DFT code each final energy had a search for lower electronic states with collinear spins, which doesn't try every magnetic order. There is no spin–orbit, zero-point or thermal term, and no vibrations were calculated. The free atom is in each method's lowest state, which needn't be the real atom's.", "search": "The learned potentials PET-MAD-S v1.6.0 and PET-OMat-S v1.0.0 (with D3) and a third one relaxed 370 random, grown and altered starts, and any that split or came within 4.3 Å of its periodic image was dropped. r²SCAN+rVV10 at 450 eV on a 2×2 k-mesh shifted off Γ began to relax 12 of their low structures, and went on with 8, of which 4 had the full settings. A potential also chose some of the relaxations' steps, but every structure here ends on DFT's own forces (at most 0.06 eV/Å, or 0.08 in the other relaxed methods).", "definitions": "A cluster is heaped if an atom sits on top of others, or stands over 1.2 Å above one and clearly further from the slab, so an upright one counts. Any other is called flat, and can be tilted, puckered or even three-dimensional. Either may be a saddle. One under which a bond of the slab has parted counts apart, as reacted. Reactions, alloying and defects weren't searched for. But for their difference, the energies are of the lower of flat and heaped, and a positive binding is a gain.", "known_errors": "This method missed our own marks against measurements. In r²SCAN+rVV10, dimers' binding on metals had a median error of 47% (0.09 eV; always guessing the measured median gives 34%), too strong in 6 of 14, with the right sign in 10 of 11 changes over 0.1 eV. Lone atoms' binding, nearly all on metals, had a median error of 26% (0.53 eV; always guessing the measured median gives 15%), too strong in 21 of 26, with the right sign in 48 of 62 changes over 0.1 eV. Whether the flat cluster of six is the lower gave the observed wetting in 50 of 59 pairs, and wrongly said 'wets' in 9 and 'does not wet' in 0, while guessing that metals alone are wetted gets 50. No nitride, silica or passivated face was among these. A search of twice the effort from another seed, on 25 random pairs of this sort, ended over 0.1 eV lower for 8 of 129 structures and as much higher for 1 (by at most 1.2 eV, or 11% of that one's binding against free atoms). It found 6 forms that the first hadn't, and missed 3. With a denser mesh (and a metal one layer thicker) or a wider sheet, the binding per atom of 12 clusters of four against free atoms moved by at most 0.09 eV (2%). Heaped less flat moved by at most 0.11 eV (10% of its mean size), but for one case whose new search missed the lowest heap, by 2.0 eV.", "energies_eV": {"binding per atom, against lone adatoms": {"r²SCAN+rVV10": 0.48, "RPBE": 0.27, "PBEsol": 0.54}, "binding of the last atom, against a lone adatom": {"r²SCAN+rVV10": 0.71, "RPBE": 0.62, "PBEsol": 0.7}, "energy per atom over the bulk metal": {"r²SCAN+rVV10": 1.17, "RPBE": 0.96, "PBEsol": 1.18}, "binding per atom, against free atoms": {"r²SCAN+rVV10": 2.96, "RPBE": 2.08, "PBEsol": 2.9}}, "agreement_on_the_sign": {"binding per atom, against lone adatoms": "all 3 methods agree"}, "forms_not_found": {"heaped": "Of the heaped structures that r²SCAN+rVV10 followed, 4 became flat."}, "structures_in_r²SCAN+rVV10": {"surface_cell_ang": [[11.67, 0.0], [0.0, 11.67]], "flat": {"shape": "a line", "raised_atoms": 0, "distances_between_neighbours_ang": [2.35, 2.37], "each_atom's_nearest_in_the_slab_ang": ["N 2.58, Zr 2.80, Zr 2.81", "N 2.01", "N 2.04"], "heights_over_the_clean_slab's_highest_atom_but_H_ang": [2.2, 1.82, 1.83], "largest_move_of_a_slab_atom_but_H_ang": 0.17, "bader_charge_e": -0.82, "atoms'_Hirshfeld_moments_muB": [0.0, 0.0, 0.0], "moment_of_the_cell_muB": 0.0, "work_function_eV": 3.44, "binding_within_the_cluster_lifted_off_and_frozen_eV": 3.43, "binding_of_that_frozen_cluster_to_the_slab_eV": 5.45, "distance_to_its_periodic_image_ang": 8.2, "atoms_from_its_middle_ang": ["Cu 1.94 -1.30 0.25", "Cu 0.02 -0.01 -0.13", "Cu -1.95 1.31 -0.12"], "nearest_slab_atoms_ang": ["N 0.20 -0.13 -2.13", "N -2.56 1.70 -2.02", "N 2.92 -1.95 -2.04", "Zr -0.21 2.17 -2.01", "Zr -2.09 -0.64 -2.01", "Zr 0.64 -2.40 -1.98", "Zr 2.46 0.32 -1.98"]}}, "lone_adatom": {"binding_against_the_free_atom_eV": {"r²SCAN+rVV10": 2.48, "RPBE": 1.8, "PBEsol": 2.35}, "in_r²SCAN+rVV10": {"each_atom's_nearest_in_the_slab_ang": ["N 2.03"], "heights_over_the_clean_slab's_highest_atom_but_H_ang": [1.84], "largest_move_of_a_slab_atom_but_H_ang": 0.18, "bader_charge_e": -0.57, "atoms'_Hirshfeld_moments_muB": [0.0], "moment_of_the_cell_muB": 0.0, "work_function_eV": 3.14}}, "free_atom's_unpaired_electrons": {"r²SCAN+rVV10": 1.0, "RPBE": 1.0, "PBEsol": 1.0}, "bulk_metal_cohesive_energy_eV": {"r²SCAN+rVV10": 4.14, "RPBE": 3.04, "PBEsol": 4.08}, "clean_slab_in_r²SCAN+rVV10": {"work_function_eV": 2.29}, "other_runs": "Those of the lone adatom, the clean slab and the other references are in this pair's record of two atoms, and each smaller cluster's in its own.", "run_times": ["relaxations with a learned potential, and not DFT, 3 runs (107 atoms): 1 to 13 s each on one shared H100.", "search for a cluster's structures on the learned potential PET-MAD-S v1.6.0 (107 atoms): 409 s on 8 vCPUs (AMD EPYC).", "search for a cluster's structures on the learned potential PET-OMat-S v1.0.0 (107 atoms): 295 s on 8 vCPUs (AMD EPYC).", "r²SCAN+rVV10 points of a first look at a cluster, in the DFT code, 4 runs (107 atoms): 127 to 176 s each on 8 vCPUs (AMD EPYC, Intel Xeon).", "r²SCAN+rVV10 points of a first look at a cluster (first steps chosen on PET-OMat-S v1.0.0, corrected to them), in the DFT code, 5 runs (107 atoms): 131 to 310 s each on 8 vCPUs (AMD EPYC, Intel Xeon).", "r²SCAN+rVV10 points of a first look at a cluster (first steps chosen on PET-MAD-S v1.6.0, corrected to them), in the DFT code, 3 runs (107 atoms): 177 to 210 s each on 8 vCPUs (AMD EPYC, Intel Xeon).", "r²SCAN+rVV10 points that relax a cluster, in the DFT code (107 atoms): 77 s on 8 vCPUs (AMD EPYC).", "r²SCAN+rVV10 points that relax a cluster (first steps chosen on PET-OMat-S v1.0.0, corrected to them), in the DFT code, 2 runs (107 atoms): 331 to 475 s each on 8 vCPUs (AMD EPYC, Intel Xeon).", "r²SCAN+rVV10 points that relax a cluster, with the search for lower states (first steps chosen on PET-OMat-S v1.0.0, corrected to them), in the DFT code (107 atoms): 684 s on 32 vCPUs (Intel Xeon).", "r²SCAN+rVV10 points that relax a cluster, with the search for lower states (first steps chosen on PET-MAD-S v1.6.0, corrected to them), in the DFT code, 2 runs (107 atoms): 646 to 1,361 s each on 32 vCPUs (Intel Xeon).", "r²SCAN+rVV10 points that relax a cluster, with the search for lower states, in the DFT code (107 atoms): 1,187 s on 32 vCPUs (AMD EPYC).", "RPBE points that relax a cluster, with the search for lower states (first steps chosen on PET-OMat-S v1.0.0, corrected to them), in the DFT code (107 atoms): 227 s on 32 vCPUs (AMD EPYC).", "PBEsol points that relax a cluster, with the search for lower states (first steps chosen on PET-OMat-S v1.0.0, corrected to them), in the DFT code (107 atoms): 245 s on 32 vCPUs (AMD EPYC).", "r²SCAN+rVV10 single points of a cluster lifted off its slab, with the search for lower states, in the DFT code (3 atoms): 40 s on 8 vCPUs (AMD EPYC)."]}